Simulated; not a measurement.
{"material": "P6₃/mmc CrSb(0001) on P-3m1 GeSb₄Te₇(0001)", "family": "metals on semiconductors and insulators", "design": {"substrate": "GeSb4Te7", "film": "CrSb", "fit": 1}, "method": "Our DFT code. r²SCAN+rVV10 with PAW at 480 eV and a dipole correction, on two stoichiometric slabs that meet at one interface, in vacuum. A metal's slab is about 12 Å thick, and another's about 18 to 22 Å, or less in the densest crystals. The learned potential PET-MAD, with D3, thins the strained film, relaxes each slab's far face, and searches the placings of a few stored endings. It moves a magnetic metal, and some other magnets, only as a whole, and those thin as a usual metal does. For up to three pairs of endings, DFT then relaxes up to 6 Å on each side of the interface, with the rest of the film rigid, and the same atoms of each slab alone. The values are those of the pair with the highest work of separation less the cost of its two cuts, which is the potential's less what the bare slabs gain in DFT. Band edges are the unstrained bulk crystals' in HSE06, plus spin–orbit shifts from r²SCAN in VASP where an element is as heavy as Cu (in a magnet, only with Se, Br, Te or I). They are lined up by the atoms' potentials in each slab's middle, and followed to the interface along any field there. Where a metal's carriers enter r²SCAN's own bands, they are read just behind the relaxed atoms. The crystals were relaxed once beforehand in VASP's r²SCAN+rVV10, and PET-MAD ranked their faces.", "check_against_measurements": {"summary": "The barriers were compared with published measurements on 249 pairs, whatever face was measured and with a pair's two barriers related by its measured gap, and were 0.45 eV off for electrons and 0.53 for holes (root mean square), with the largest misses on wide gaps. Their differences between two substrates under one metal beat predicting none, though for electrons only narrowly without the gaps of over 5 eV, but those between two metals on one substrate didn't: they were 0.44 eV off against 0.38, though 70% of those measured at 0.2 eV or more had the right sign. The works were compared with those of 62 pairs, mostly from liquid drops on ceramics or glass and then raised by 28% (the median by which the solid metals' calculated surface energies exceed their liquids' measured surface tensions), and were 0.76 J/m² too high on average, most of all on nitrides, SiC and diamond, and their differences were worse than predicting none (1.04 against 0.54 J/m²). The dipole is unchecked. Where two metals' barriers were calculated to differ by 0.65 eV or more, the measured difference was typically a third of that, so a ranking of metals is the calculation's, and may not hold in real contacts. The 25 electron barriers that were calculated at 0.6 eV or less, with 1.5 eV or more for holes, were 0.5 eV too low on average. About a fifth of the library was added after this comparison: most of its magnets, ordered alloys and semimetals, every crystal of over 24 atoms, and those with Pr, Nd or a noble gas. Eleven electron barriers with those metals, seven of them Cr's, were then 0.77 eV off, or 0.43 without Cr on BN, which was 2.2 eV too low. Three more were stopped unfinished.", "properties": {"electron barrier": {"bar": "missed, with an error in a change of substrate of 0.63 eV, against a bar of 0.40 and 1.31 for predicting no change", "least_change_taken_as_resolved": "0.65 eV"}, "hole barrier": {"bar": "missed, with an error in a change of substrate of 0.80 eV, against a bar of 0.40 and 1.71 for predicting no change", "least_change_taken_as_resolved": "0.8 eV"}}, "failed": {"a barrier's change between two metals on one substrate": "an error of 0.44 eV, against a bar of 0.40 and 0.38 for predicting no change", "work of separation": "an error in a change of 1.04 J/m², against a bar of 0.45 and 0.54 for predicting no change"}}, "known_limit": "Against measurements of liquid metals on crystals with a gap, this method's works of separation did worse than predicting no change. They are those of ideal, clean faces, and can be many times the measured ones, above all on diamond, SiC and nitrides.", "no_result": "The band edges of bulk GeSb₄Te₇ couldn't be calculated, so no DFT was run on the interface. The electrons did not reach self-consistency.", "run_times": ["structure search with the learned potential PET-MAD and D3 (22 atoms): 116 s on 16 vCPUs (AMD EPYC).", "r²SCAN+rVV10 potentials and edges of a bulk crystal in our DFT code (12 atoms): 17 s on 16 vCPUs (AMD EPYC).", "HSE06 band edges of a bulk crystal in our DFT code (12 atoms): 36 s on 16 vCPUs (AMD EPYC).", "a step, with no result: 393 s on 16 vCPUs (AMD EPYC)."]}